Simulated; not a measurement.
{"material": "Fm-3m GeTe(100) on I-42d SiO₂(001)", "family": "junctions of semiconductors and insulators", "design": {"substrate": "SiO2 I-42d", "film": "GeTe Fm-3m", "fit": 1}, "method": "One abrupt interface between two stoichiometric slabs in vacuum, at 0 K, with the film strained to the substrate. Indices are on the axes of each space group's standard setting. Each crystal was relaxed beforehand in r²SCAN+rVV10 in VASP. The learned potential PET-MAD ranked its faces and endings, and with D3 chose the arrangement, and but for magnetic metals and some other magnets set the film's thinning and inner displacements and each slab's far face, which DFT holds as they are. r²SCAN+rVV10 in our DFT code (PAW, 480 eV, dipole correction) relaxed up to 6 Å on each side of the interface, and the same atoms of each slab alone, for up to three pairs of endings. The values are those of the pair with the highest work of separation less the cost of its two cuts, which is the potential's less what the bare slabs gain in DFT. That pair's bare substrate is then looked up in a table, made once beforehand, of the slabs that this library's calculations relaxed for the same cut of that face. The lowest in the same cell and on the same k-mesh is taken, unless one on another mesh, or in a smaller cell that tiles this one, is clearly lower. Any with more paired anions is passed over. The table's slab is run as it stands, in this cell and on this k-mesh, and here it's 0.95 J/m² lower than the search's own. So the work of separation, the substrate's bare levels and the dipole are that slab's. The bare film is the search's own, and may not be its lowest. The film is then joined to that slab again, as it is wherever under 0.5 J/m² of work is left. On that build the new cell ends 0.25 J/m² below the first, so it's reported, and its positions from the learned potential are that placing's. The single points of both bare slabs are then that build's too, as are the bulk runs that line the slabs up. HSE06's edges are from an earlier build, and keep the places that they have there against the middle of r²SCAN+rVV10's gap. Band edges are those of the unstrained bulk crystals in HSE06, plus any spin–orbit shift, lined up by the atoms' potentials in each slab's middle, and followed to the interface along any field there. The spin–orbit shifts of GeTe are HSE06's own, on that build. They're how far the whole zone's edges move, against the mean potential, when the coupling is turned on.", "check_against_measurements": {"summary": "The valence offsets were compared with published measurements on 103 pairs, whatever face was measured, and the conduction offsets on 40, many of them derived from measured gaps. They were 0.91 and 0.93 eV off (root mean square). Half of the valence offsets were within 0.38 eV, but 19 missed by over 1 eV, and the worst by 3.9 eV. Sorted afterwards, those with a face that is said to be made neutral by a partly filled plane, or with a warning of a field, did no better than predicting no change, and those with a gap of over 6 eV were about 1.2 eV off. The work and the dipole are unchecked. About a fifth of the library was added after this comparison: most of its magnets, ordered alloys and semimetals, every crystal of over 24 atoms, and those with Pr, Nd or a noble gas.", "properties": {"valence offset": {"bar": "missed, with a mean error in a change of 0.92 eV, against a bar of 0.35 and 1.76 for predicting no change", "least_change_taken_as_resolved": "0.95 eV"}, "conduction offset": {"bar": "missed, with a mean error in a change of 0.70 eV, against a bar of 0.35 and 1.42 for predicting no change", "least_change_taken_as_resolved": "0.95 eV"}}}, "known_limit": "Our DFT code often warns that a k-mesh, which is shifted off Γ, lacks the crystal's symmetry. For 107 bulk crystals with that warning, the HSE06 gaps were within 0.1 eV of VASP's. Its effect on the slabs is untested.", "warnings": ["Nothing tests how far the two crystals would react in time, or whether this interface could be grown. Other faces, endings or oxygen contents can give very different values."], "caution": "Some of these results are doubtful; see the notes after them.", "substrate": {"formula": "SiO2", "space_group": "I-42d", "lattice_lengths_A": [4.886, 4.886, 7.298], "face": "(001)", "cells_in_the_ending": 1, "outer_planes_before_relaxing": "O, Si at 0.9 Å, O₂ at 1.8 Å, Si at 2.7 Å (the cut goes through a plane of O₂, and leaves it partly filled, with O)", "on_the_relaxed_bare_face": "each element's outermost atom lies at a depth of 0.0 Å for O and 1.1 Å for Si", "hse06_gap_eV": 7.83, "r2scan_rvv10_gap_without_spin_orbit_coupling_eV": 6.54, "spin_orbit_coupling_included": false, "bare_ionisation_energy_eV": 9.78, "bare_electron_affinity_eV": 1.96}, "film": {"formula": "GeTe", "space_group": "Fm-3m", "lattice_lengths_A": [5.945, 5.945, 5.945], "face": "(100)", "cells_in_the_ending": 1, "outer_planes_before_relaxing": "GeTe, GeTe at 3.0 Å", "on_the_relaxed_bare_face": "each element's outermost atom lies at a depth of 0.0 Å for Te and 0.2 Å for Ge", "note": "The lattice lengths are the unstrained crystal's, and the bare levels the strained film's.", "hse06_gap_eV": 0.26, "r2scan_rvv10_gap_without_spin_orbit_coupling_eV": 0.12, "spin_orbit_coupling_included": true, "bare_ionisation_energy_eV": 4.42, "bare_electron_affinity_eV": 4.16}, "fit": "5 cells of GeTe(100) on 4 of SiO₂(001), with [031] along [100], in 95.5 Å² and 200 atoms; the film is strained by +4.0% and +4.0% in the plane and −0.3% along its normal", "values": {"valence_offset_eV": 5.55, "conduction_offset_eV": -2.02, "work_of_separation_J_per_m2": 0.17, "shortest_distance_across_A": 2.76, "interface_dipole_eV": 0.19, "alignment": "straddling (type I), with the lower conduction edge in GeTe and the higher valence edge in GeTe"}, "standard_errors": {}, "definitions": {"valence_offset_eV": "The film's valence edge less the substrate's.", "conduction_offset_eV": "The film's conduction edge less the substrate's.", "work_of_separation_J_per_m2": "The energy to part the interface into two relaxed slabs, with the film still strained.", "shortest_distance_across_A": "The shortest distance between an atom of the substrate and one of the film.", "interface_dipole_eV": "How far joining raises the film's levels against the substrate's, from where a common vacuum level puts them."}, "search": ["the learned potential PET-MAD, with D3's dispersion, relaxed 32 placings, and has a work of separation of 0.88 J/m² for the first joined cell, against its own bare slabs", "SiO₂ ends, before relaxing and in one cell of its face, in O, Si at 0.9 Å, O₂ at 1.8 Å, Si at 2.7 Å (the cut goes through a plane of O₂, and leaves it partly filled, with O)", "GeTe ends, before relaxing and in one cell of its face, in GeTe, GeTe at 3.0 Å"], "other_endings": [], "bonding": "shortest distance across 2.76 Å (Ge–O, the film's atom first); contacts within 1.17 times their covalent radii and 0.7 Å of both atoms' shortest: none", "structure": {"cell_A": [[9.771, 0.0, 0.0], [0.0, 9.771, 0.0], [0.0, 0.0, 56.0]], "symbols": "O Si O O Si O O Si O O Si O O Si O O Si O O Si O O Si O O Si O O Si O O Si O O Si O O Si O O Si O O Si O O Si O O Si O O Si O O Si O O Si O O Si O O Si O O Si O O Si O O Si O O Si O O Si O O Si O O Si O O Si O O Si O O Si O O Si O O Si O O Si O O Si O O Si O O Si O O Si O O Si O Ge Te Ge Te Ge Te Ge Te Ge Te Ge Te Ge Te Ge Te Ge Te Ge Te Ge Te Ge Te Ge Te Ge Te Ge Te Ge Te Ge Te Ge Te Ge Te Ge Te Ge Te Ge Te Ge Te Ge Te Ge Te Ge Te Ge Te Ge Te Ge Te Ge Te Ge Te Ge Te Ge Te Ge Te Ge Te Ge Te Ge Te Ge Te Ge Te Ge Te", "substrate_atoms": 120, "positions_from_the_learned_potential_A": [[2.18, 3.16, 7.52], [2.69, 4.27, 8.41], [4.2, 4.53, 8.82], [1.79, 0.42, 9.27], [0.33, 0.2, 9.95], [4.63, 1.56, 10.56], [0.55, 4.0, 11.12], [0.06, 2.61, 11.75], [1.2, 1.95, 12.69], [3.63, 2.93, 12.62], [2.44, 2.44, 13.59], [1.92, 3.66, 14.5], [2.97, 1.22, 14.5], [2.44, 4.89, 15.41], [3.66, 4.36, 16.32], [1.22, 0.53, 16.32], [0.0, 0.0, 17.24], [4.36, 1.22, 18.15], [0.53, 3.66, 18.15], [0.0, 2.44, 19.06], [1.21, 2.05, 20.07], [3.67, 2.87, 20.05], [2.42, 2.55, 21.02], [2.13, 3.89, 21.89], [2.68, 1.43, 22.16], [2.64, 5.09, 22.82], [4.07, 4.93, 23.56], [0.87, 9.72, 23.63], [9.64, 8.46, 23.75], [1.62, 5.37, 24.05], [2.18, 8.05, 7.52], [2.69, 9.16, 8.41], [4.2, 9.41, 8.82], [1.79, 5.3, 9.27], [0.33, 5.08, 9.95], [4.63, 6.45, 10.56], [0.55, 8.88, 11.12], [0.06, 7.49, 11.75], [1.2, 6.84, 12.69], [3.63, 7.82, 12.62], [2.44, 7.33, 13.59], [1.92, 8.55, 14.5], [2.97, 6.11, 14.5], [2.44, 0.0, 15.41], [3.66, 9.24, 16.32], [1.22, 5.41, 16.32], [0.0, 4.89, 17.24], [4.36, 6.11, 18.15], [0.53, 8.55, 18.15], [0.0, 7.33, 19.06], [1.26, 6.77, 19.88], [3.69, 7.86, 19.96], [2.37, 7.47, 20.8], [1.88, 8.9, 21.35], [2.77, 6.4, 21.91], [2.19, 9.76, 22.68], [3.29, 9.06, 23.61], [0.25, 7.27, 22.67], [0.22, 6.12, 23.87], [9.68, 7.33, 24.98], [7.06, 3.16, 7.52], [7.57, 4.27, 8.41], [9.09, 4.53, 8.82], [6.67, 0.42, 9.27], [5.22, 0.2, 9.95], [9.51, 1.56, 10.56], [5.44, 4.0, 11.12], [4.94, 2.61, 11.75], [6.08, 1.95, 12.69], [8.51, 2.93, 12.62], [7.33, 2.44, 13.59], [6.8, 3.66, 14.5], [7.86, 1.22, 14.5], [7.33, 4.89, 15.41], [8.55, 4.36, 16.32], [6.11, 0.53, 16.32], [4.89, 0.0, 17.24], [9.24, 1.22, 18.15], [5.41, 3.66, 18.15], [4.89, 2.44, 19.06], [6.1, 2.05, 20.07], [8.56, 2.87, 20.05], [7.31, 2.55, 21.02], [7.02, 3.89, 21.89], [7.56, 1.43, 22.16], [7.53, 5.09, 22.82], [8.95, 4.93, 23.56], [5.75, 9.72, 23.63], [4.75, 8.46, 23.75], [6.51, 5.37, 24.05], [7.06, 8.05, 7.52], [7.57, 9.16, 8.41], [9.09, 9.41, 8.82], [6.67, 5.3, 9.27], [5.22, 5.08, 9.95], [9.51, 6.45, 10.56], [5.44, 8.88, 11.12], [4.94, 7.49, 11.75], [6.08, 6.84, 12.69], [8.51, 7.82, 12.62], [7.33, 7.33, 13.59], [6.8, 8.55, 14.5], [7.86, 6.11, 14.5], [7.33, 0.0, 15.41], [8.55, 9.24, 16.32], [6.11, 5.41, 16.32], [4.89, 4.89, 17.24], [9.24, 6.11, 18.15], [5.41, 8.55, 18.15], [4.89, 7.33, 19.06], [6.14, 6.77, 19.88], [8.57, 7.86, 19.96], [7.26, 7.47, 20.8], [6.77, 8.9, 21.35], [7.65, 6.4, 21.91], [7.07, 9.76, 22.68], [8.17, 9.06, 23.61], [5.14, 7.27, 22.67], [5.11, 6.12, 23.87], [4.8, 7.33, 24.98], [4.01, 4.34, 48.35], [5.14, 6.93, 48.48], [5.01, 7.22, 45.69], [4.17, 4.01, 45.6], [4.09, 4.17, 42.45], [5.07, 7.1, 42.45], [5.07, 7.1, 39.49], [4.09, 4.17, 39.49], [4.09, 4.17, 36.52], [5.07, 7.1, 36.52], [5.07, 7.1, 33.56], [4.09, 4.17, 33.56], [4.02, 4.3, 30.34], [5.15, 6.96, 30.44], [4.98, 7.28, 27.69], [4.17, 4.02, 27.53], [5.97, 0.43, 48.35], [7.1, 3.02, 48.48], [6.97, 3.31, 45.69], [6.12, 0.1, 45.6], [6.04, 0.26, 42.45], [7.02, 3.2, 42.45], [7.02, 3.2, 39.49], [6.04, 0.26, 39.49], [6.04, 0.26, 36.52], [7.02, 3.2, 36.52], [7.02, 3.2, 33.56], [6.04, 0.26, 33.56], [5.98, 0.39, 30.34], [7.1, 3.05, 30.44], [6.93, 3.37, 27.69], [6.13, 0.11, 27.53], [0.1, 2.39, 48.35], [1.24, 4.97, 48.48], [1.1, 5.26, 45.69], [0.26, 2.06, 45.6], [0.18, 2.22, 42.45], [1.16, 5.15, 42.45], [1.16, 5.15, 39.49], [0.18, 2.22, 39.49], [0.18, 2.22, 36.52], [1.16, 5.15, 36.52], [1.16, 5.15, 33.56], [0.18, 2.22, 33.56], [0.11, 2.35, 30.34], [1.24, 5.0, 30.44], [1.07, 5.33, 27.69], [0.26, 2.06, 27.53], [2.06, 8.25, 48.35], [3.19, 1.06, 48.48], [3.06, 1.35, 45.69], [2.21, 7.92, 45.6], [2.13, 8.08, 42.45], [3.11, 1.24, 42.45], [3.11, 1.24, 39.49], [2.13, 8.08, 39.49], [2.13, 8.08, 36.52], [3.11, 1.24, 36.52], [3.11, 1.24, 33.56], [2.13, 8.08, 33.56], [2.07, 8.21, 30.34], [3.2, 1.1, 30.44], [3.02, 1.42, 27.69], [2.22, 7.92, 27.53], [7.92, 6.29, 48.35], [9.05, 8.88, 48.48], [8.92, 9.17, 45.69], [8.07, 5.96, 45.6], [8.0, 6.13, 42.45], [8.97, 9.06, 42.45], [8.97, 9.06, 39.49], [8.0, 6.13, 39.49], [8.0, 6.13, 36.52], [8.97, 9.06, 36.52], [8.97, 9.06, 33.56], [8.0, 6.13, 33.56], [7.93, 6.25, 30.34], [9.06, 8.91, 30.44], [8.88, 9.23, 27.69], [8.08, 5.97, 27.53]], "relaxed_positions_A": [[2.18, 3.16, 7.52], [2.69, 4.27, 8.41], [4.2, 4.53, 8.82], [1.79, 0.42, 9.27], [0.33, 0.2, 9.95], [4.63, 1.56, 10.56], [0.55, 4.0, 11.12], [0.06, 2.61, 11.75], [1.2, 1.95, 12.69], [3.63, 2.93, 12.62], [2.44, 2.44, 13.59], [1.92, 3.66, 14.5], [2.97, 1.22, 14.5], [2.44, 4.89, 15.41], [3.66, 4.36, 16.32], [1.22, 0.53, 16.32], [0.0, 0.0, 17.24], [4.36, 1.22, 18.15], [0.53, 3.66, 18.15], [0.0, 2.44, 19.06], [1.21, 2.05, 20.07], [3.67, 2.88, 20.05], [2.42, 2.55, 21.01], [2.12, 3.88, 21.89], [2.69, 1.43, 22.16], [2.63, 5.09, 22.82], [4.06, 4.92, 23.56], [0.85, 9.74, 23.61], [9.64, 8.47, 23.74], [1.62, 5.38, 24.05], [2.18, 8.05, 7.52], [2.69, 9.16, 8.41], [4.2, 9.41, 8.82], [1.79, 5.3, 9.27], [0.33, 5.08, 9.95], [4.63, 6.45, 10.56], [0.55, 8.88, 11.12], [0.06, 7.49, 11.75], [1.2, 6.84, 12.69], [3.63, 7.82, 12.62], [2.44, 7.33, 13.59], [1.92, 8.55, 14.5], [2.97, 6.11, 14.5], [2.44, 0.0, 15.41], [3.66, 9.24, 16.32], [1.22, 5.41, 16.32], [0.0, 4.89, 17.24], [4.36, 6.11, 18.15], [0.53, 8.55, 18.15], [0.0, 7.33, 19.06], [1.26, 6.77, 19.88], [3.69, 7.86, 19.96], [2.37, 7.47, 20.8], [1.88, 8.9, 21.35], [2.76, 6.4, 21.91], [2.18, 9.76, 22.67], [3.28, 9.05, 23.61], [0.24, 7.27, 22.66], [0.22, 6.13, 23.86], [9.69, 7.34, 24.96], [7.06, 3.16, 7.52], [7.57, 4.27, 8.41], [9.09, 4.53, 8.82], [6.67, 0.42, 9.27], [5.22, 0.2, 9.95], [9.51, 1.56, 10.56], [5.44, 4.0, 11.12], [4.94, 2.61, 11.75], [6.08, 1.95, 12.69], [8.51, 2.93, 12.62], [7.33, 2.44, 13.59], [6.8, 3.66, 14.5], [7.86, 1.22, 14.5], [7.33, 4.89, 15.41], [8.55, 4.36, 16.32], [6.11, 0.53, 16.32], [4.89, 0.0, 17.24], [9.24, 1.22, 18.15], [5.41, 3.66, 18.15], [4.89, 2.44, 19.06], [6.1, 2.05, 20.07], [8.56, 2.88, 20.05], [7.31, 2.55, 21.01], [7.01, 3.88, 21.89], [7.57, 1.43, 22.16], [7.52, 5.09, 22.82], [8.95, 4.92, 23.56], [5.74, 9.74, 23.61], [4.75, 8.47, 23.75], [6.51, 5.37, 24.05], [7.06, 8.05, 7.52], [7.57, 9.16, 8.41], [9.09, 9.41, 8.82], [6.67, 5.3, 9.27], [5.22, 5.08, 9.95], [9.51, 6.45, 10.56], [5.44, 8.88, 11.12], [4.94, 7.49, 11.75], [6.08, 6.84, 12.69], [8.51, 7.82, 12.62], [7.33, 7.33, 13.59], [6.8, 8.55, 14.5], [7.86, 6.11, 14.5], [7.33, 0.0, 15.41], [8.55, 9.24, 16.32], [6.11, 5.41, 16.32], [4.89, 4.89, 17.24], [9.24, 6.11, 18.15], [5.41, 8.55, 18.15], [4.89, 7.33, 19.06], [6.14, 6.77, 19.88], [8.57, 7.86, 19.96], [7.26, 7.47, 20.8], [6.76, 8.89, 21.35], [7.65, 6.4, 21.92], [7.07, 9.76, 22.67], [8.16, 9.06, 23.61], [5.13, 7.27, 22.67], [5.1, 6.11, 23.87], [4.8, 7.33, 24.97], [4.04, 4.28, 48.33], [5.17, 6.87, 48.46], [5.04, 7.16, 45.67], [4.2, 3.95, 45.58], [4.12, 4.12, 42.43], [5.1, 7.05, 42.43], [5.1, 7.05, 39.47], [4.12, 4.12, 39.47], [4.12, 4.12, 36.5], [5.1, 7.05, 36.5], [5.1, 7.05, 33.54], [4.12, 4.12, 33.54], [4.02, 4.31, 30.34], [5.14, 6.96, 30.5], [4.98, 7.27, 27.73], [4.17, 4.04, 27.51], [6.0, 0.37, 48.33], [7.13, 2.96, 48.46], [7.0, 3.25, 45.67], [6.15, 0.04, 45.58], [6.07, 0.21, 42.43], [7.05, 3.14, 42.43], [7.05, 3.14, 39.47], [6.07, 0.21, 39.47], [6.07, 0.21, 36.5], [7.05, 3.14, 36.5], [7.05, 3.14, 33.54], [6.07, 0.21, 33.54], [5.97, 0.38, 30.33], [7.1, 3.05, 30.44], [6.92, 3.38, 27.68], [6.12, 0.1, 27.51], [0.13, 2.33, 48.33], [1.27, 4.92, 48.46], [1.13, 5.2, 45.67], [0.29, 2.0, 45.58], [0.21, 2.16, 42.43], [1.19, 5.09, 42.43], [1.19, 5.09, 39.47], [0.21, 2.16, 39.47], [0.21, 2.16, 36.5], [1.19, 5.09, 36.5], [1.19, 5.09, 33.54], [0.21, 2.16, 33.54], [0.11, 2.34, 30.33], [1.24, 5.01, 30.43], [1.06, 5.34, 27.69], [0.26, 2.06, 27.5], [2.09, 8.19, 48.33], [3.22, 1.01, 48.46], [3.09, 1.3, 45.67], [2.24, 7.86, 45.58], [2.17, 8.02, 42.43], [3.14, 1.18, 42.43], [3.14, 1.18, 39.47], [2.17, 8.02, 39.47], [2.17, 8.02, 36.5], [3.14, 1.18, 36.5], [3.14, 1.18, 33.54], [2.17, 8.02, 33.54], [2.07, 8.22, 30.33], [3.19, 1.11, 30.43], [3.01, 1.43, 27.67], [2.23, 7.93, 27.54], [7.95, 6.24, 48.33], [9.08, 8.82, 48.46], [8.95, 9.11, 45.67], [8.1, 5.91, 45.58], [8.03, 6.07, 42.43], [9.01, 9.0, 42.43], [9.01, 9.0, 39.47], [8.03, 6.07, 39.47], [8.03, 6.07, 36.5], [9.01, 9.0, 36.5], [9.01, 9.0, 33.54], [8.03, 6.07, 33.54], [7.91, 6.25, 30.36], [9.05, 8.92, 30.44], [8.88, 9.23, 27.69], [8.05, 5.96, 27.55]], "largest_force_eV_per_A": 0.057}, "notes_on_the_results": {"warnings": ["SiO₂'s bare levels, and so the dipole, are those of its partly filled plane, and may be far from a real surface's. So may the line-up, where the crystals hardly bond.", "In the slab of GeTe, the elements' potentials have shifted from the bulk's by amounts that differ by 0.26 eV, and their mean places its edges.", "Spin–orbit coupling may close or invert GeTe's gap, so its edges may be out by a few tenths of an eV.", "The joined cell has rearranged, moving an atom of O in SiO₂ by 2.5 Å, and another search could end elsewhere.", "Alone, the slab of SiO₂ has rearranged, moving an atom of O by 2.5 Å, much as in the joined cell. Its bare levels are that slab's, and the work is measured against it.", "The comparison with measurements had each search's own bare slabs and joined cell, so it doesn't test a work that is found this way.", "The comparison with measurements had no search of the whole zone, and took every spin–orbit shift from r²SCAN, so it doesn't test how the edges of GeTe are found here."]}, "run_times": ["structure search with the learned potential PET-MAD and D3 (200 atoms): 625 s on 16 vCPUs (AMD EPYC).", "r²SCAN+rVV10 potentials and edges of a bulk crystal in our DFT code, 2 runs (2 to 6 atoms): 3 to 6 s each on 16 vCPUs (AMD EPYC).", "HSE06 band edges of a bulk crystal in our DFT code, 2 runs (2 to 6 atoms): 5 to 8 s each on 16 vCPUs (AMD EPYC).", "r²SCAN+rVV10 relaxation of a slab in our DFT code, 3 runs (80 to 200 atoms): 73 to 701 s each on 16 vCPUs (AMD EPYC).", "r²SCAN+rVV10 single point of a slab in our DFT code, 3 runs (80 to 200 atoms): 28 to 191 s each on 16 vCPUs (AMD EPYC).", "r²SCAN+rVV10 single point of the table's slab in our DFT code (120 atoms): 38 s on 16 vCPUs (Intel Xeon).", "r²SCAN+rVV10 single point of a slab in our DFT code, 2 runs (200 atoms): 166 to 203 s each on 16 vCPUs (AMD EPYC, Intel Xeon).", "r²SCAN+rVV10 single point of a slab in our DFT code, 2 runs (80 to 120 atoms): 34 to 113 s each on 8 vCPUs (AMD EPYC, Intel Xeon).", "potentials and band edges of a bulk crystal in our DFT code, in r²SCAN+rVV10, 2 runs (2 to 6 atoms): 5 to 9 s each on 16 vCPUs (AMD EPYC, Intel Xeon).", "search of a film's placings with the learned potential PET-MAD and D3 (200 atoms): 128 s on 16 vCPUs (AMD EPYC).", "r²SCAN+rVV10 relaxation of a slab in our DFT code (200 atoms): 283 s on 32 vCPUs (Intel Xeon).", "HSE06 band edges of SiO₂, at listed points and over the zone, in our DFT code (6 atoms): 9 s on 16 vCPUs (AMD EPYC).", "HSE06 band edges of GeTe, at listed points and over the zone, in our DFT code (2 atoms): 10 s on 16 vCPUs (AMD EPYC).", "HSE06 band edges of GeTe over the zone, without and with spin–orbit coupling, each started from r²SCAN, in our DFT code (2 atoms): 27 s on 16 vCPUs (Intel Xeon)."]}